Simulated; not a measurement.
{"material": "amorphous Si₇₃Sc₂₇ oxynitride with 21% N", "family": "silicate, aluminate and oxynitride glasses", "design": {"Al": 0, "Mg": 0, "Sr": 0, "La": 0, "Y": 0, "Sc": 27, "Ta": 0, "Ti": 0, "nitrogen": 21}, "nominal_atomic_percent": {"Si": 27.16, "Sc": 10.04, "O": 49.61, "N": 13.19}, "method": "One small cell of this glass, which a learned potential quenched from the melt. r²SCAN in the DFT code relaxed the atoms without spin, in a cell whose volume the potential had set, and HSE06 was run on the result. A gap lies between a cell's highest filled and lowest empty levels at Γ, so tail and defect states count. The formation energy is from the elements' crystals and O₂ and N₂ molecules, with no correction. The quench is many orders of magnitude faster than any real melt's, and the glass has no hydrogen or pores, so a deposited film may be denser or lighter. This composition may crystallise, unmix or lose nitrogen when it is really melted.", "check_against_measurements": "None of these values has been checked against measurements.", "atoms_in_the_cell": {"N": 10, "O": 39, "Sc": 8, "Si": 21}, "shows_crystalline_order": false, "formation_energy_ev_per_atom": -2.687, "r2scan_gap_ev": 3.21, "hse06_gap_ev": 4.403, "relaxation": {"converged": true, "steps": 5, "energy_change_ev": -0.111, "largest_force_left_ev_per_angstrom": 0.056}, "structure_from_the_learned_potential": {"cubic_cell_side_angstrom": 10.066, "positions_angstrom": {"N": [[6.52, 6.233, 1.517], [6.253, 6.67, 4.315], [0.33, 8.939, 9.845], [4.148, 7.562, 9.129], [0.813, 4.898, 2.211], [9.461, 2.542, 2.211], [9.662, 0.363, 3.931], [4.229, 9.914, 7.471], [3.86, 6.078, 2.896], [9.662, 7.974, 2.318]], "O": [[6.91, 1.899, 0.431], [1.572, 2.223, 3.525], [0.523, 4.798, 7.63], [7.92, 9.445, 0.71], [6.873, 5.331, 8.977], [3.821, 0.971, 3.192], [0.972, 5.488, 5.072], [1.125, 8.206, 4.322], [8.518, 2.59, 7.918], [6.42, 1.112, 7.205], [3.892, 7.879, 5.109], [8.203, 4.788, 3.459], [8.509, 8.104, 4.837], [7.848, 2.08, 5.298], [6.473, 3.77, 6.83], [9.143, 0.204, 6.61], [6.326, 0.619, 2.43], [1.655, 9.865, 7.108], [0.752, 3.322, 9.96], [1.305, 0.429, 1.716], [3.447, 4.988, 9.085], [2.444, 2.136, 8.131], [5.862, 4.18, 2.981], [2.439, 8.007, 1.423], [3.089, 1.464, 5.644], [8.463, 4.421, 0.738], [5.077, 5.894, 7.161], [2.899, 9.927, 9.793], [0.4, 7.419, 6.85], [5.429, 9.638, 0.058], [7.646, 6.192, 6.578], [3.676, 3.534, 4.14], [5.525, 0.15, 4.916], [8.612, 7.012, 9.993], [3.755, 3.612, 1.5], [0.238, 2.487, 5.692], [6.487, 8.507, 6.511], [4.89, 8.558, 2.845], [2.591, 6.417, 7.029]], "Sc": [[4.526, 7.218, 1.105], [2.787, 3.384, 9.874], [9.971, 9.034, 7.846], [0.348, 2.9, 7.819], [1.432, 6.734, 2.735], [0.039, 4.048, 4.006], [7.41, 2.923, 2.029], [2.229, 8.267, 5.972]], "Si": [[1.016, 5.917, 6.64], [10.01, 3.884, 1.204], [7.238, 7.395, 5.551], [5.129, 0.05, 3.376], [3.056, 2.051, 4.151], [6.554, 5.283, 7.397], [5.689, 9.927, 6.507], [4.676, 7.214, 3.91], [7.601, 5.795, 0.284], [9.136, 8.336, 0.768], [9.275, 1.232, 5.387], [3.83, 6.227, 8.142], [7.334, 2.401, 6.862], [0.431, 1.3, 2.742], [4.192, 4.381, 2.833], [2.872, 0.908, 7.153], [4.202, 9.238, 9.074], [6.843, 5.591, 3.088], [9.67, 8.686, 3.833], [6.664, 0.366, 0.796], [1.714, 9.29, 0.674]]}}, "structure_relaxed_by_dft": {"cubic_cell_side_angstrom": 10.066, "positions_angstrom": {"N": [[6.534, 6.23, 1.494], [6.251, 6.679, 4.301], [0.341, 8.931, 9.843], [4.172, 7.557, 9.133], [0.773, 4.939, 2.243], [9.465, 2.552, 2.188], [9.65, 0.384, 3.935], [4.232, 9.918, 7.466], [3.859, 6.054, 2.909], [9.662, 7.967, 2.326]], "O": [[6.928, 1.868, 0.435], [1.562, 2.224, 3.521], [0.484, 4.821, 7.633], [7.923, 9.418, 0.71], [6.882, 5.327, 8.967], [3.805, 0.943, 3.187], [0.977, 5.531, 5.081], [1.116, 8.245, 4.327], [8.509, 2.608, 7.918], [6.429, 1.114, 7.204], [3.89, 7.874, 5.123], [8.193, 4.81, 3.474], [8.513, 8.093, 4.839], [7.857, 2.094, 5.301], [6.463, 3.774, 6.815], [9.12, 0.218, 6.628], [6.31, 0.567, 2.425], [1.652, 9.861, 7.129], [0.81, 3.347, 9.979], [1.3, 0.423, 1.716], [3.454, 4.996, 9.104], [2.449, 2.148, 8.121], [5.864, 4.173, 2.972], [2.452, 8.01, 1.415], [3.064, 1.431, 5.639], [8.482, 4.421, 0.727], [5.075, 5.891, 7.165], [2.905, 9.933, 9.78], [0.412, 7.432, 6.845], [5.433, 9.633, 0.046], [7.633, 6.191, 6.563], [3.678, 3.507, 4.137], [5.528, 0.142, 4.908], [8.634, 7.004, 9.975], [3.75, 3.592, 1.494], [0.238, 2.491, 5.739], [6.496, 8.513, 6.513], [4.866, 8.523, 2.858], [2.585, 6.422, 7.047]], "Sc": [[4.542, 7.208, 1.114], [2.832, 3.359, 9.853], [9.956, 9.034, 7.848], [0.331, 2.926, 7.82], [1.447, 6.772, 2.76], [0.017, 4.125, 3.998], [7.425, 2.909, 2.012], [2.211, 8.277, 5.965]], "Si": [[1.013, 5.924, 6.655], [10.032, 3.9, 1.206], [7.234, 7.398, 5.538], [5.11, 0.015, 3.371], [3.04, 2.027, 4.142], [6.55, 5.279, 7.391], [5.694, 9.933, 6.499], [4.662, 7.184, 3.933], [7.618, 5.791, 0.265], [9.153, 8.318, 0.769], [9.282, 1.246, 5.404], [3.827, 6.226, 8.144], [7.338, 2.413, 6.85], [0.423, 1.306, 2.739], [4.197, 4.354, 2.833], [2.861, 0.91, 7.164], [4.205, 9.234, 9.062], [6.835, 5.59, 3.074], [9.66, 8.704, 3.831], [6.667, 0.335, 0.8], [1.721, 9.29, 0.671]]}}, "run_times": ["a learned potential's quench at 7 K/ps in LAMMPS, 4 melts to a run, 4 runs (398 to 400 atoms): 4,118 to 4,441 s each on 4 vCPUs (AMD EPYC).", "a learned potential's quench of 6 small cells in LAMMPS (78 atoms): 321 s on 4 vCPUs (AMD EPYC).", "r²SCAN relaxation, 6 runs (78 atoms): 26 to 89 s each on 16 vCPUs (Intel Xeon).", "r²SCAN single point, 6 runs (78 atoms): 7 to 18 s each on 16 vCPUs (Intel Xeon).", "HSE06 single point, 6 runs (78 atoms): 21 to 33 s each on 16 vCPUs (Intel Xeon)."]}